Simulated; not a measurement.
{"series": "The (110) films of Ir (fcc)", "what_changes": "the thickness", "about": "These values are gathered from the members' own records, and the series may have further members that aren't given here. A pair of members is compared in the methods that have both. The methods disagree on it if two put it in opposite orders, each by more than any stated margin, and it's otherwise too close to tell if one is within that margin. Signs are counted likewise. A percentage is null where the mean size is within the margin. Agreement between methods doesn't show that they're right.", "quantities": [{"quantity": "the ballistic conductance per area along [1-10], in 1/(fΩ m²)", "methods_and_checks": ["Plane-wave DFT in VASP, for perfect, free-standing cuts through the crystal, relaxed in r²SCAN in their shortest repeat, and scaled to each other method's lattice. PBEsol+SOC has spin–orbit coupling. Sizes are nominal. The ballistic conductance counts the open channels at 300 K, and isn't a resistivity. It hasn't been checked against measurements."], "members": [{"member": "0.27 nm, of Ir2", "r²SCAN": 1.85, "PBEsol": 1.87, "RPBE": 1.83, "PBEsol+SOC": 1.78}, {"member": "0.41 nm, of Ir3", "r²SCAN": 1.59, "PBEsol": 1.59, "RPBE": 1.6, "PBEsol+SOC": 1.38}, {"member": "0.68 nm, of Ir5", "note": "It has moments in r²SCAN, unlike the bulk in these runs. r²SCAN tends to overestimate a metal's moments, so they may be too large or spurious. The methods differ by over half on the largest moment, which is part of their spread.", "r²SCAN": 1.47, "PBEsol": 1.72, "RPBE": 1.63, "PBEsol+SOC": 1.33}, {"member": "0.95 nm, of Ir7", "r²SCAN": 1.63, "PBEsol": 1.67, "RPBE": 1.63, "PBEsol+SOC": 1.43}, {"member": "1.09 nm, of Ir8", "note": "A start with moments didn't settle or gave no result, so a lower magnetic state may be missed. It has moments in r²SCAN, unlike the bulk in these runs. r²SCAN tends to overestimate a metal's moments, so they may be too large or spurious. The methods differ by over half on the largest moment, which is part of their spread.", "r²SCAN": 1.53, "PBEsol": 1.64, "RPBE": 1.62, "PBEsol+SOC": 1.31}, {"member": "1.36 nm, of Ir10", "r²SCAN": 1.51, "PBEsol": 1.52, "RPBE": 1.48, "PBEsol+SOC": 1.41}, {"member": "1.77 nm, of Ir13", "r²SCAN": 1.47, "PBEsol": 1.48, "RPBE": 1.44, "PBEsol+SOC": 1.36}, {"member": "2.32 nm, of Ir17", "r²SCAN": 1.54, "PBEsol": 1.57, "RPBE": 1.54, "PBEsol+SOC": 1.42}, {"member": "3.00 nm, of Ir22", "r²SCAN": 1.52, "PBEsol": 1.53, "RPBE": 1.5, "PBEsol+SOC": 1.38}, {"member": "3.95 nm, of Ir29", "note": "A start with moments didn't settle or gave no result, so a lower magnetic state may be missed.", "r²SCAN": 1.58, "PBEsol": 1.58, "RPBE": 1.56, "PBEsol+SOC": 1.42}], "agreement": {"margin": 0.06, "all methods": {"on_each_member's_sign": {"agree": 10, "disagree": 0}, "on_each_pair's_order": {"agree": 10, "disagree": 7, "too_close_to_tell": 28}}, "PBEsol against r²SCAN": {"on_each_member's_sign": {"agree": 10, "disagree": 0}, "on_each_pair's_order": {"agree": 17, "disagree": 3, "too_close_to_tell": 25}, "mean_difference": 0.048, "mean_absolute_difference_as_percent_of_the_mean_size": 3.1, "mean_absolute_difference_in_changes_between_members_as_percent_of_their_mean_size": 63.2}, "RPBE against r²SCAN": {"on_each_member's_sign": {"agree": 10, "disagree": 0}, "on_each_pair's_order": {"agree": 19, "disagree": 2, "too_close_to_tell": 24}, "mean_difference": 0.014, "mean_absolute_difference_as_percent_of_the_mean_size": 2.4, "mean_absolute_difference_in_changes_between_members_as_percent_of_their_mean_size": 54.2}, "PBEsol+SOC against r²SCAN": {"on_each_member's_sign": {"agree": 10, "disagree": 0}, "on_each_pair's_order": {"agree": 14, "disagree": 0, "too_close_to_tell": 31}, "mean_difference": -0.147, "mean_absolute_difference_as_percent_of_the_mean_size": 9.4, "mean_absolute_difference_in_changes_between_members_as_percent_of_their_mean_size": 52.4}}}, {"quantity": "the ballistic conductance per area along [001], in 1/(fΩ m²)", "methods_and_checks": ["Plane-wave DFT in VASP, for perfect, free-standing cuts through the crystal, relaxed in r²SCAN in their shortest repeat, and scaled to each other method's lattice. PBEsol+SOC has spin–orbit coupling. Sizes are nominal. The ballistic conductance counts the open channels at 300 K, and isn't a resistivity. It hasn't been checked against measurements."], "members": [{"member": "0.27 nm, of Ir2", "r²SCAN": 1.32, "PBEsol": 1.34, "RPBE": 1.31, "PBEsol+SOC": 1.11}, {"member": "0.41 nm, of Ir3", "r²SCAN": 1.35, "PBEsol": 1.43, "RPBE": 1.39, "PBEsol+SOC": 1.06}, {"member": "0.68 nm, of Ir5", "note": "It has moments in r²SCAN, unlike the bulk in these runs. r²SCAN tends to overestimate a metal's moments, so they may be too large or spurious. The methods differ by over half on the largest moment, which is part of their spread.", "r²SCAN": 1.31, "PBEsol": 1.45, "RPBE": 1.36, "PBEsol+SOC": 1.06}, {"member": "0.95 nm, of Ir7", "r²SCAN": 1.36, "PBEsol": 1.38, "RPBE": 1.35, "PBEsol+SOC": 1.13}, {"member": "1.09 nm, of Ir8", "note": "A start with moments didn't settle or gave no result, so a lower magnetic state may be missed. It has moments in r²SCAN, unlike the bulk in these runs. r²SCAN tends to overestimate a metal's moments, so they may be too large or spurious. The methods differ by over half on the largest moment, which is part of their spread.", "r²SCAN": 1.24, "PBEsol": 1.35, "RPBE": 1.34, "PBEsol+SOC": 1.0}, {"member": "1.36 nm, of Ir10", "r²SCAN": 1.14, "PBEsol": 1.18, "RPBE": 1.14, "PBEsol+SOC": 1.02}, {"member": "1.77 nm, of Ir13", "r²SCAN": 1.18, "PBEsol": 1.2, "RPBE": 1.17, "PBEsol+SOC": 1.03}, {"member": "2.32 nm, of Ir17", "r²SCAN": 1.29, "PBEsol": 1.3, "RPBE": 1.28, "PBEsol+SOC": 1.05}, {"member": "3.00 nm, of Ir22", "r²SCAN": 1.26, "PBEsol": 1.31, "RPBE": 1.27, "PBEsol+SOC": 1.06}, {"member": "3.95 nm, of Ir29", "note": "A start with moments didn't settle or gave no result, so a lower magnetic state may be missed.", "r²SCAN": 1.32, "PBEsol": 1.34, "RPBE": 1.3, "PBEsol+SOC": 1.06}], "agreement": {"margin": 0.06, "all methods": {"on_each_member's_sign": {"agree": 10, "disagree": 0}, "on_each_pair's_order": {"agree": 6, "disagree": 1, "too_close_to_tell": 38}}, "PBEsol against r²SCAN": {"on_each_member's_sign": {"agree": 10, "disagree": 0}, "on_each_pair's_order": {"agree": 20, "disagree": 0, "too_close_to_tell": 25}, "mean_difference": 0.051, "mean_absolute_difference_as_percent_of_the_mean_size": 4.0, "mean_absolute_difference_in_changes_between_members_as_percent_of_their_mean_size": 58.6}, "RPBE against r²SCAN": {"on_each_member's_sign": {"agree": 10, "disagree": 0}, "on_each_pair's_order": {"agree": 18, "disagree": 0, "too_close_to_tell": 27}, "mean_difference": 0.014, "mean_absolute_difference_as_percent_of_the_mean_size": 2.0, "mean_absolute_difference_in_changes_between_members_as_percent_of_their_mean_size": 48.3}, "PBEsol+SOC against r²SCAN": {"on_each_member's_sign": {"agree": 10, "disagree": 0}, "on_each_pair's_order": {"agree": 8, "disagree": 0, "too_close_to_tell": 37}, "mean_difference": -0.219, "mean_absolute_difference_as_percent_of_the_mean_size": 17.1, "mean_absolute_difference_in_changes_between_members_as_percent_of_their_mean_size": 70.3}}}, {"quantity": "the excess energy over the bulk and any surplus element, for the nominal surface, as a mean of both faces, in J/m²", "methods_and_checks": ["Plane-wave DFT in VASP, for perfect, free-standing cuts through the crystal, relaxed in r²SCAN in their shortest repeat, and scaled to each other method's lattice. PBEsol+SOC has spin–orbit coupling. Sizes are nominal. The ballistic conductance counts the open channels at 300 K, and isn't a resistivity. It hasn't been checked against measurements."], "members": [{"member": "0.27 nm, of Ir2", "r²SCAN": 2.1, "PBEsol": 2.38, "RPBE": 1.71}, {"member": "0.41 nm, of Ir3", "r²SCAN": 3.07, "PBEsol": 3.32, "RPBE": 2.59}, {"member": "0.68 nm, of Ir5", "note": "It has moments in r²SCAN, unlike the bulk in these runs. r²SCAN tends to overestimate a metal's moments, so they may be too large or spurious. The methods differ by over half on the largest moment, which is part of their spread.", "r²SCAN": 3.06, "PBEsol": 3.33, "RPBE": 2.59}, {"member": "0.95 nm, of Ir7", "r²SCAN": 3.14, "PBEsol": 3.35, "RPBE": 2.63}, {"member": "1.09 nm, of Ir8", "note": "A start with moments didn't settle or gave no result, so a lower magnetic state may be missed. It has moments in r²SCAN, unlike the bulk in these runs. r²SCAN tends to overestimate a metal's moments, so they may be too large or spurious. The methods differ by over half on the largest moment, which is part of their spread.", "r²SCAN": 3.08, "PBEsol": 3.32, "RPBE": 2.59}, {"member": "1.36 nm, of Ir10", "r²SCAN": 3.12, "PBEsol": 3.34, "RPBE": 2.61}, {"member": "1.77 nm, of Ir13", "r²SCAN": 3.11, "PBEsol": 3.33, "RPBE": 2.61}, {"member": "2.32 nm, of Ir17", "r²SCAN": 3.12, "PBEsol": 3.35, "RPBE": 2.62}, {"member": "3.00 nm, of Ir22", "r²SCAN": 3.12, "PBEsol": 3.34, "RPBE": 2.62}, {"member": "3.95 nm, of Ir29", "note": "A start with moments didn't settle or gave no result, so a lower magnetic state may be missed.", "r²SCAN": 3.12, "PBEsol": 3.35, "RPBE": 2.62}], "agreement": {"margin": 0.03, "all methods": {"on_each_member's_sign": {"agree": 10, "disagree": 0}, "on_each_pair's_order": {"agree": 9, "disagree": 0, "too_close_to_tell": 36}}, "PBEsol against r²SCAN": {"on_each_member's_sign": {"agree": 10, "disagree": 0}, "on_each_pair's_order": {"agree": 9, "disagree": 0, "too_close_to_tell": 36}, "mean_difference": 0.237, "mean_absolute_difference_as_percent_of_the_mean_size": 7.9, "mean_absolute_difference_in_changes_between_members_as_percent_of_their_mean_size": 11.7}, "RPBE against r²SCAN": {"on_each_member's_sign": {"agree": 10, "disagree": 0}, "on_each_pair's_order": {"agree": 12, "disagree": 0, "too_close_to_tell": 33}, "mean_difference": -0.485, "mean_absolute_difference_as_percent_of_the_mean_size": 16.1, "mean_absolute_difference_in_changes_between_members_as_percent_of_their_mean_size": 14.7}}}]}